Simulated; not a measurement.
{"property": "wetting of a surface by a metal: the energies of its first pseudomorphic layers", "metal": "Al", "substrate": "Pd(110)", "series": ["Whole layers on Pd(110), by the metal", "Whole layers of Al, by the substrate"], "slab": "The slab was cut from the bulk crystal, and its lowest 3 atoms are held. Its cell has 11 atoms.", "method": "Plane-wave PAW DFT, with a dipole correction, a 17×12 k-mesh shifted off Γ and 0.15 eV of Gaussian smearing, from which the energies are extrapolated to none. r²SCAN+rVV10 (cutoff 450 eV) chose the structures. PBEsol (420 eV), rev-vdW-DF2 (420 eV) and RPBE (420 eV) relaxed those again wherever they give a value, with no wider search. Each of these has its own lattice constant. In the DFT code each final energy had a search for lower electronic states with collinear spins, which doesn't try every magnetic order. There is no spin–orbit, zero-point or thermal term, and no vibrations were calculated. The free atom is in each method's lowest state, which needn't be the real atom's.", "search": "Each layer has one atom in the face's smallest cell. It was relaxed from each deep hollow of the best stack so far. The stacks of two and three were also built whole on the clean slab, with each layer in either of its two deepest places, and relaxed. Each method then relaxed the best again from a shifted start with no symmetry, while the other places may be saddles. The buried layer began as the first, with its atom and the substrate's top one swapped. The face's smallest cell allows nothing with a longer period, such as a slightly denser or looser layer, a dislocation, a ripple, or an alloy or antiferromagnetic order within a layer, any of which could lie lower. The clean face is unreconstructed too, which favours wetting where the real one reconstructs.", "definitions": "A layer's energy is the best stack's with it less the best without it, for each atom, over the unstrained bulk metal. If the first is negative, a whole layer is lower than large islands on this bare surface, so the metal wets it in equilibrium. If it's positive, this pseudomorphic layer alone doesn't wet.", "known_errors": "This method missed our own mark against measurements. In r²SCAN+rVV10 the first layer's sign gave the observed growth in 29 of 35 pairs, and wrongly said 'wets' in 1 and 'does not wet' in 5, while guessing that metals alone are wetted gets 29. Most of the latter misses are cobalt's. Real growth needn't be in equilibrium, and no nitride or carbide was among those pairs. On twelve of their own faces, metals' layers, which should be zero, were within 0.04 eV of it (about 1% of their cohesive energies). The smallest cell can hold a layer that isn't stable. ", "doubts": ["Some of these results are doubtful; see the notes after them."], "layers'_energies_over_the_bulk_metal_eV": {"layer 1": {"r²SCAN+rVV10": -2.14, "PBEsol": -2.18, "rev-vdW-DF2": -2.13, "RPBE": -1.87}, "layer 2": {"r²SCAN+rVV10": 0.03, "PBEsol": 0.03, "rev-vdW-DF2": 0.02, "RPBE": 0.09}, "layer 3": {"r²SCAN+rVV10": -0.23, "PBEsol": -0.19, "rev-vdW-DF2": -0.2, "RPBE": -0.23}}, "agreement_on_the_sign": {"layer 1": "all 4 methods agree", "layer 2": "too close to tell, as a value is within 0.04 eV of zero", "layer 3": "all 4 methods agree"}, "first_layer's_change_of_the_surface_energy_J_per_m2": {"r²SCAN+rVV10": -3.21, "PBEsol": -3.28, "rev-vdW-DF2": -3.15, "RPBE": -2.68}, "first_layer's_binding_against_free_atoms_eV": {"r²SCAN+rVV10": 5.88, "PBEsol": 5.98, "rev-vdW-DF2": 5.48, "RPBE": 5.03}, "first_layer_buried_under_the_substrate's_top_layer_over_lying_on_it_eV": {"r²SCAN+rVV10": -0.11, "PBEsol": -0.14, "rev-vdW-DF2": -0.13, "RPBE": -0.29}, "free_atom's_unpaired_electrons": {"r²SCAN+rVV10": 1.0, "PBEsol": 1.0, "rev-vdW-DF2": 1.0, "RPBE": 1.0}, "bulk_metal_cohesive_energy_eV": {"r²SCAN+rVV10": 3.74, "PBEsol": 3.81, "rev-vdW-DF2": 3.35, "RPBE": 3.16}, "in_r²SCAN+rVV10": {"surface_cell_ang": [[2.751, 0.0], [0.0, 3.89]], "bulk_metal": "fcc, with a = 3.990 Å", "principal_strains_of_the_layers_percent": {"against its own fcc (110)": [-2.5, -2.5]}, "clean_slab": {"work_function_eV": 4.79}, "with 1 layer": {"neighbours_beneath_from_the_first_layer_up": ["1 Pd at 2.42 Å and 4 Pd at 2.52 Å, and straight above Pd at a depth of 2.42 Å"], "bader_charges_from_the_first_layer_up_e": [1.61], "Hirshfeld_moments_from_the_first_layer_up_muB": [-0.01], "work_function_eV": 4.02, "atoms_ang": ["Pd 0.000 0.000 2.000", "Pd 1.376 1.945 3.376", "Pd 0.000 0.000 4.751", "Pd 1.376 1.945 6.142", "Pd 0.000 0.000 7.506", "Pd 1.376 1.945 8.888", "Pd 0.000 0.000 10.272", "Pd 1.376 1.945 11.641", "Pd 0.000 0.000 13.053", "Pd 1.376 1.945 14.419", "Pd 0.000 0.000 16.030", "Al 1.376 1.945 16.839"]}, "with 2 layers": {"neighbours_beneath_from_the_first_layer_up": ["1 Pd at 2.51 Å and 4 Pd at 2.58 Å, and straight above Pd at a depth of 2.51 Å", "1 Pd at 2.62 Å and 4 Al at 2.88 Å, and straight above Pd at a depth of 2.62 Å"], "top_layer's_other_places_over_this_one_eV": {"2 Al at 2.70 Å and 2 Pd at 3.06 Å": 0.38}, "bader_charges_from_the_first_layer_up_e": [1.49, 0.39], "Hirshfeld_moments_from_the_first_layer_up_muB": [0.0, -0.01], "work_function_eV": 4.44, "atoms_ang": ["Pd 0.000 0.000 2.000", "Pd 1.376 1.945 3.376", "Pd 0.000 0.000 4.751", "Pd 1.376 1.945 6.141", "Pd 0.000 0.000 7.504", "Pd 1.375 1.945 8.889", "Pd 0.000 0.000 10.268", "Pd 1.375 1.945 11.644", "Pd -0.001 0.000 13.045", "Pd 1.374 1.945 14.418", "Pd -0.002 0.000 15.930", "Al 1.373 1.945 16.925", "Al 2.748 3.890 18.552"]}, "with 3 layers": {"neighbours_beneath_from_the_first_layer_up": ["1 Pd at 2.49 Å and 4 Pd at 2.57 Å, and straight above Pd at a depth of 2.49 Å", "1 Pd at 2.53 Å and 4 Al at 2.86 Å, and straight above Pd at a depth of 2.53 Å", "4 Al at 2.73 Å and 1 Al at 2.91 Å, and straight above Al at a depth of 2.91 Å"], "bader_charges_from_the_first_layer_up_e": [1.6, 0.51, -0.12], "Hirshfeld_moments_from_the_first_layer_up_muB": [0.0, 0.0, 0.0], "work_function_eV": 4.31, "atoms_ang": ["Pd 0.000 0.000 2.000", "Pd 1.376 1.945 3.376", "Pd 0.000 0.000 4.751", "Pd 1.376 1.945 6.140", "Pd 0.001 0.000 7.505", "Pd 1.376 1.945 8.889", "Pd 0.001 0.000 10.268", "Pd 1.376 1.945 11.645", "Pd 0.000 0.000 13.043", "Pd 1.376 1.945 14.416", "Pd 0.000 0.000 15.951", "Al 1.376 1.945 16.908", "Al 2.752 3.890 18.484", "Al 4.127 5.836 19.820"]}, "with the buried layer": {"top_atoms_ang": ["Pd -0.012 -0.001 13.044", "Pd 1.365 1.944 14.453", "Al 0.216 0.000 15.645", "Pd 2.060 1.947 16.994"]}}, "notes_on_the_results": {"doubts": ["The program questioned the state or energy of the stack of 1 in r²SCAN+rVV10 (unconfirmed_state), the stack of 1 in RPBE (unconfirmed_state), the stack of 2 in r²SCAN+rVV10 (unconfirmed_state), the stack of 2 in RPBE (unconfirmed_state), the stack of 3 in r²SCAN+rVV10 (unconfirmed_state), the buried layer in r²SCAN+rVV10 (unconfirmed_state), the buried layer in RPBE (unconfirmed_state), the clean slab in r²SCAN+rVV10 (unconfirmed_state) and the clean slab in RPBE (unconfirmed_state).", "The clean slab is magnetic in r²SCAN+rVV10 and RPBE, which may be an artefact, and the energies there include whatever of that magnetism the metal quenches."]}, "run_times": ["r²SCAN+rVV10 relaxation of a bulk metal in the DFT code, 2 runs (1 atoms): 7 to 9 s each on 8 vCPUs (AMD EPYC).", "r²SCAN+rVV10 relaxation of a clean slab (11 atoms): 249 s on 16 vCPUs (AMD EPYC).", "r²SCAN+rVV10 relaxation of whole layers, with the search for lower states, in the DFT code, 19 runs (12 to 14 atoms): 297 to 969 s each on 8 vCPUs (AMD EPYC, AMD EPYC 9755, Intel Xeon).", "r²SCAN+rVV10 relaxation of whole layers from a shifted start, with no symmetry, in the DFT code, 4 runs (12 to 14 atoms): 121 to 202 s each on 8 vCPUs (AMD EPYC).", "PBEsol relaxation of a bulk metal in the DFT code, 2 runs (1 atoms): 5 to 7 s each on 8 vCPUs (AMD EPYC).", "PBEsol relaxation of a clean slab (11 atoms): 46 s on 16 vCPUs (AMD EPYC).", "PBEsol relaxation of whole layers, with the search for lower states, in the DFT code, 4 runs (12 to 14 atoms): 128 to 407 s each on 8 vCPUs (AMD EPYC, Intel Xeon).", "PBEsol relaxation of whole layers from a shifted start, with no symmetry, in the DFT code, 4 runs (12 to 14 atoms): 50 to 87 s each on 8 vCPUs (AMD EPYC).", "rev-vdW-DF2 relaxation of a bulk metal in the DFT code, 2 runs (1 atoms): 6 to 9 s each on 8 vCPUs (AMD EPYC).", "rev-vdW-DF2 relaxation of a clean slab (11 atoms): 37 s on 16 vCPUs (AMD EPYC).", "rev-vdW-DF2 relaxation of whole layers, with the search for lower states, in the DFT code, 4 runs (12 to 14 atoms): 162 to 326 s each on 8 vCPUs (AMD EPYC).", "rev-vdW-DF2 relaxation of whole layers from a shifted start, with no symmetry, in the DFT code, 4 runs (12 to 14 atoms): 50 to 69 s each on 8 vCPUs (AMD EPYC).", "RPBE relaxation of a bulk metal in the DFT code, 2 runs (1 atoms): 6 to 12 s each on 8 vCPUs (AMD EPYC).", "RPBE relaxation of a clean slab (11 atoms): 29 s on 16 vCPUs (AMD EPYC).", "RPBE relaxation of whole layers, with the search for lower states, in the DFT code, 4 runs (12 to 14 atoms): 184 to 305 s each on 8 vCPUs (AMD EPYC).", "RPBE relaxation of whole layers from a shifted start, with no symmetry, in the DFT code, 4 runs (12 to 14 atoms): 89 to 187 s each on 8 vCPUs (AMD EPYC).", "r²SCAN+rVV10 single point of a clean slab, with the search for lower states, in the DFT code (11 atoms): 215 s on 16 vCPUs (AMD EPYC).", "r²SCAN+rVV10 states of a free atom in the DFT code (1 atoms): 222 s on 8 vCPUs (AMD EPYC).", "PBEsol single point of a clean slab, with the search for lower states, in the DFT code (11 atoms): 67 s on 16 vCPUs (AMD EPYC).", "PBEsol states of a free atom in the DFT code (1 atoms): 65 s on 8 vCPUs (AMD EPYC).", "rev-vdW-DF2 single point of a clean slab, with the search for lower states, in the DFT code (11 atoms): 74 s on 16 vCPUs (AMD EPYC).", "rev-vdW-DF2 states of a free atom in the DFT code (1 atoms): 147 s on 8 vCPUs (AMD EPYC).", "RPBE single point of a clean slab, with the search for lower states, in the DFT code (11 atoms): 130 s on 16 vCPUs (AMD EPYC).", "RPBE states of a free atom in the DFT code (1 atoms): 41 s on 8 vCPUs (AMD EPYC)."]}